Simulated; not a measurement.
{"formula": "TlRhCl6", "space_group": "C2", "property": "effective masses", "method": {"name": "r²SCAN+rVV10 without spin–orbit coupling or phonons, as the bare bands' conductivity masses, averaged over each edge's carriers at 300 K", "program": "The DFT code and BoltzTraP2 26.3.1", "known_error": "We have no test on the edges of a gap that may lie between d levels, whose masses depend strongly on the functional."}, "notes": ["The layers lie in the ab plane.", "A carrier's mass is the harmonic mean over directions.", "The distance to the next band is the least at one k-point, among the states within 0.1 eV of the edge.", "Coordinates of k are in the reciprocal axes of the conventional cell.", "The remaining notes are on the crystal's structure and ground state.", "In our tests on compounds of Rh, Ir, Pd, Pt or Au with oxygen or a halogen, the gap in r²SCAN+rVV10 was typically 30 to 50% narrower than HSE06's, which may itself be too wide."], "values": {"electron_mass_mₑ": 2.0, "electron_masses_by_direction_mₑ": {"at 17° from the normal to the ab plane": 1.3, "at 17° from a": 1.9, "along b": 4.1}, "electron_mass_within_layers_mₑ": 2.5, "electron_density_of_states_mass_mₑ": 2.3, "effective_density_of_conduction_states_at_300_K_per_cm3": 8.6e+19, "conduction_bottom_at": "Γ", "distance_to_the_next_conduction_band_eV": 0.27, "hole_mass_mₑ": 2.1, "hole_masses_by_direction_mₑ": {"at 8° from the normal to the bc plane": 1.2, "at 8° from c": 1.9, "along b": 32}, "hole_mass_within_layers_mₑ": 2.3, "hole_density_of_states_mass_mₑ": 5.0, "effective_density_of_valence_states_at_300_K_per_cm3": 2.8e+20, "valence_top_at": "zone-boundary point k = (0.5, 0.5, −0.5)", "distance_to_the_next_valence_band_eV": 0.17}, "structure": {"cell": {"a": 6.378, "b": 10.988, "c": 6.069, "beta": 110.1}, "sites": [["Tl", "2a", 0, 0, 0], ["Rh", "2a", 0, 0.3334, 0], ["Cl", "4c", 0.2253, 0.1839, 0.2424], ["Cl", "4c", 0.2234, 0.3322, 0.7659], ["Cl", "4c", 0.2259, 0.4834, 0.2403]], "relaxed_in": "r²SCAN+rVV10", "starting_structure": "a guess, made by putting other elements into another crystal's structure, and relaxing or resizing it with learned potentials"}, "ground_state": {"method": "r²SCAN+rVV10", "program": "dft", "energy_above_hull_meV_per_atom": 0, "magnetic_order": "none"}, "run_times": {"this_property": ["r²SCAN+rVV10 single point with band energies, 5 runs (8 atoms, 60 k-points): from 5 s (bands at 88 k-points) to 18 s (bands at 294 k-points) on 16 vCPUs, summing to 58 s.", "BoltzTraP2, band interpolation and Boltzmann transport (8 atoms, 6 bands, 605 irreducible k-points): 8 s on 4 vCPUs (Intel Xeon).", "Together these used 16 vCPU-minutes."]}}